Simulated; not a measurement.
{"reaction": "MoI4 + Al(CH3)2Cl → MoClI3 + Al(CH3)2I", "what": "Exchange of ligands in the gas: I on Mo changes places with Cl on the Al of Al(CH3)2Cl.", "about": "One reaction of two uncharged molecules in the gas. The first is a precursor for atomic layer or chemical vapour deposition, a fragment of one or the product of its earlier exchanges, and the other a co-reactant, etchant, by-product or radical that it may meet. Such reactions run where doses overlap, and are only analogues of those on a surface. The reaction was listed by rule, so the same pair may react faster in another way, and its molecules may never have been made. Each is taken as a monomer, though some, such as BH3 and many of Al's, dimerise. Formulas show which atoms are joined, and no multiple bonds.", "method": {"program": "PySCF 2.15.1, in Gaussian basis sets with density fitting. Elements beyond Kr have scalar-relativistic core potentials, and lighter ones no relativity.", "search": "The learned potential OrbMol-v2 searched each molecule's shapes, conformers and spins. It sought the path from random guesses with the bonds half made, and by drawing the free molecules together, and followed each saddle down on both sides. Isomers of one complex are taken to interconvert freely.", "structures": "The lowest few forms of each molecule and the lowest path's saddles were relaxed in ωB97X-D3(BJ), in def2-TZVP with def2-SVP on C and H. So were that path's intermediates, and the reactants' complex and the deepest one where the potential binds them by over 34 kJ/mol, in one whole spin. That functional also gave the harmonic vibrations (by finite differences), the dipoles, the Mayer bond orders and the Hirshfeld charges, whose free atoms are spherical, spin-restricted Hartree–Fock ones.", "energies": "Single points on those structures in def2-TZVPD, with no counterpoise correction. ωB97M-V is the main method, and each molecule has the spin that is lowest in it. Open shells are unrestricted, and so is a singlet saddle, pair's complex or molecule with a partly filled d shell, where ωB97X-D3(BJ) finds that lower. Those states were tested for stability only in that functional, from which the others start. The d⁰ molecules of Cr, Ru and Os were tested too, unless a doubt says otherwise, but are taken as open shells only where all four functionals prefer that by 8 kJ/mol or more, since exact exchange favours it. Other singlet molecules are restricted and untested. r²SCAN has no exact exchange, and usually puts barriers too low. Spin–orbit coupling is left out, but for the levels of free O, OH and halogen atoms, which are from separate first-order PBE0 runs in our DFT code.", "CCSD(T)": "On restricted Hartree–Fock orbitals with a frozen core, in def2-TZVPP, plus MP2's change on going to def2-QZVPP. It isn't extrapolated to a complete basis. Transition metals' outer s and p shells, and the d shells of Ga to Br and In to I, are correlated in these valence bases with no counterpoise correction, which overbinds their saddles and complexes (by up to 26 kJ/mol, or 39%, in a few tests in MP2).", "thermal_terms": "Ideal gases at 1 bar, of rigid rotors with unscaled harmonic vibrations, each in one conformer. The entropy of modes under about 100 cm⁻¹ is damped by Grimme's formula. All the methods share these terms.", "rates": "Transition-state theory from the free reactants over each saddle, with Eckart's tunnelling. That is in series with their meeting, as hard spheres 5 Å across, and with the products' parting, by detailed balance with such a meeting (or for a single product, with its falling apart at kT/h). They're forward rates, in the limit of high pressure, with any complex in a steady state. An error of 10 kJ/mol changes one eightfold at 300 °C. The shared entropies' error can be tenfold too, and isn't in the spread."}, "known_errors": ["Against measurements on small molecules, ωB97M-V missed three of our five marks. Its reaction enthalpies are off by 7 kJ/mol on average (8%) in 27 cases with no transition metal, which passed, and by 20 (24%) in 14 with one, which missed. Its 16 rates of abstraction are off threefold on average, which passed. Its 12 other rates are off twentyfold, and their changes between like cases by 106%, which missed. The worst are its only two of transition metals: Ti(NMe2)4 with NH3 is ten million times too slow, for no known reason, and Fe(CO)4 with H2, which changes spin, 20,000 times too fast. Its 20 activation energies are off by 7 kJ/mol (42%), which missed. In that order CCSD(T), which lacks that Ti case, is off by 6%, 16%, elevenfold, eightfold and 21%. Four more cases have no calculated rate. Nearly all the rates are of silanes and germanes, and none is of Mo, W, Ru, Rh or Ir, nor of an exchange between centres, a silylation, an addition to an oxo or a transfer of O.", "In 47 random cases with a rate, most of them small, a separate search from other random starts gave one over ten times higher in 1 (2%), by 300,000 times, and over ten times lower in 2.", "DFT refines only the potential's lowest saddle for a stage, unless that fails. "], "molecules": {"MoI4": {"spin": "triplet", "other_spins_over_it_kJ_mol": {"singlet, as one determinant that mixes spins (⟨S²⟩ is 1.01 in ωB97M-V), so the pure spin's gap can be twice this": {"ωB97M-V": 33.4, "PW6B95-D3(BJ)": 30.6, "PBE0-D3(BJ)": 33.5, "r²SCAN-D4": 39.8}}, "reacting_bonds": ["Mo–I 2.53 Å, order 1.28"], "charges_e": ["Mo +0.34"], "dipole_D": 0.0, "symmetry_number": 12}, "Al(CH3)2Cl": {"spin": "singlet", "reacting_bonds": ["Al–Cl 2.11 Å, order 1.14"], "charges_e": ["Al +0.58"], "dipole_D": 2.18, "symmetry_number": 2}, "MoClI3": {"spin": "triplet", "other_spins_over_it_kJ_mol": {"singlet, as one determinant that mixes spins (⟨S²⟩ is 1.01 in ωB97M-V), so the pure spin's gap can be twice this": {"ωB97M-V": 33.5, "PW6B95-D3(BJ)": 30.8, "PBE0-D3(BJ)": 33.7, "r²SCAN-D4": 40.0}}, "reacting_bonds": ["Mo–Cl 2.22 Å, order 1.13"], "charges_e": ["Mo +0.41"], "dipole_D": 0.52, "symmetry_number": 3}, "Al(CH3)2I": {"spin": "singlet", "reacting_bonds": ["Al–I 2.47 Å, order 1.13"], "charges_e": ["Al +0.53"], "dipole_D": 2.25, "symmetry_number": 2}}, "reaction_enthalpy_at_298_K_kJ_mol": {"ωB97M-V": 18.1, "PW6B95-D3(BJ)": 24.4, "PBE0-D3(BJ)": 20.4, "r²SCAN-D4": 20.4, "CCSD(T)": 28.0, "range": "9.9 kJ/mol, 44% of their mean size", "signs": "agree"}, "of_which_zero_point_kJ_mol": 0.2, "reaction_entropy_at_298_K_J_mol_K": 17.1, "ωB97M-V_reaction_free_energy_at_1_bar_kJ_mol": {"100 °C": 11.6, "200 °C": 9.6, "300 °C": 7.7, "400 °C": 5.7}, "paths": [{"whole_spin": "triplet", "tries": 64, "path": "The lowest found. A lower one may exist.", "stages": [{"no_barrier": "On the potential the free reactants can fall together into an intermediate with both the old and the new bonds with no barrier. ωB97X-D3(BJ) single points at 22 places on that approach, from +7 to -101 kJ/mol over those molecules in their lowest spins, show none over 4 kJ/mol, though one between two of them wouldn't show, and that functional and basis tend to bind more than ωB97M-V does."}, {"no_barrier": "On the potential the free products can fall together into an intermediate with both the old and the new bonds with no barrier. ωB97X-D3(BJ) single points at 24 places on that approach, from +7 to -120 kJ/mol over those molecules in their lowest spins, show none over 4 kJ/mol, though one between two of them wouldn't show, and that functional and basis tend to bind more than ωB97M-V does."}], "lowest_complexes_found": [{"what": "an intermediate with both the old and the new bonds", "enthalpy_over_the_free_reactants_at_298_K_kJ_mol": {"ωB97M-V": -63.9, "PW6B95-D3(BJ)": -67.6, "PBE0-D3(BJ)": -67.4, "r²SCAN-D4": -49.7, "range": "17.9 kJ/mol, 29% of their mean size", "signs": "agree"}, "entropy_at_298_K_J_mol_K": -170.6, "parting": ["Mo–I 2.64 Å, order 0.93", "Al–Cl 2.24 Å, order 0.69"], "forming": ["Mo–Cl 2.55 Å, order 0.55", "Al–I 2.70 Å, order 0.45"], "charge_on_the_first_reactants_atoms_e": 0.09, "spin_on_them": 1.94}]}], "rates": {"no_saddle": "The methods enter only by the reaction's free energy, so their agreement says nothing of the rate's error.", "°C": [100, 200, 300, 400], "log10_rate_constant_cm3_per_molecule_and_s": {"ωB97M-V": [-11.3, -10.8, -10.4, -10.1], "PW6B95-D3(BJ)": [-12.2, -11.4, -10.9, -10.6], "PBE0-D3(BJ)": [-11.7, -11.0, -10.6, -10.3], "r²SCAN-D4": [-11.7, -11.0, -10.6, -10.3], "CCSD(T)": [-12.7, -11.8, -11.2, -10.8], "range": [1.4, 1.0, 0.8, 0.7]}, "ωB97M-V_log10_chance_per_collision": [-1.7, -1.2, -0.9, -0.7], "ωB97M-V_limited_at_300_°C_by": "the products' parting, so this is only a ceiling, and the need to line up can make the real rate far lower"}, "run_times": ["search over shapes, conformers and spins, with the learned potential OrbMol-v2, 4 runs (5 to 10 atoms): 13 to 28 s each on 4 vCPUs (AMD EPYC, Intel Xeon).", "ωB97X-D3(BJ) relaxations and vibrations, and single points in four functionals, in PySCF, 2 runs (5 atoms): 3,491 to 7,653 s each on 16 vCPUs (AMD EPYC).", "ωB97X-D3(BJ) relaxations and vibrations, and single points in four functionals, in PySCF, 2 runs (10 atoms): 141 to 277 s each on 4 vCPUs (AMD EPYC).", "search for a reaction's path, with the learned potential OrbMol-v2 (15 atoms): 507 s on 16 vCPUs (AMD EPYC).", "ωB97X-D3(BJ) single points along a path, in PySCF, 2 runs (15 atoms): 2,832 to 2,976 s each on 16 vCPUs (AMD EPYC).", "ωB97X-D3(BJ) relaxation of a complex, its vibrations, and single points in four functionals, in PySCF (15 atoms): 3,504 s on 16 vCPUs (AMD EPYC).", "CCSD(T) in a triple-zeta basis, and MP2 in that and a quadruple-zeta one, in PySCF (5 atoms): 5,067 s on 32 vCPUs (AMD EPYC).", "CCSD(T) in a triple-zeta basis, and MP2 in that and a quadruple-zeta one, in PySCF, 2 runs (10 atoms): 167 to 258 s each on 8 vCPUs (AMD EPYC).", "CCSD(T) in a triple-zeta basis, and MP2 in that and a quadruple-zeta one, in PySCF (5 atoms): 7,544 s on 16 vCPUs (AMD EPYC)."]}